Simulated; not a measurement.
{"formula": "K2U2O7", "space_group": "Imma", "property": "Bader charges", "method": {"name": "r²SCAN, with Bader's analysis of the density", "program": "our DFT code", "known_error": "In our tests on over 100 crystals, our DFT code's and VASP's mean charges of an element differed by 0.01 e in the median, and by about 0.3 e at most, in perchlorates, where our DFT code's match a calculation with all the electrons."}, "notes": ["Sites are numbered by element in the order of the structure's list, and are given only where an element's atoms differ by 0.05 e or more.", "A Bader charge is not an oxidation state: in a salt it's usually smaller, and in an alloy it also counts how the atoms share the space.", "Our own script averages the atoms' charges, and gives any maximum of the density on a bond between two like atoms of a non-metal or metalloid to those atoms.", "The values leave out spin–orbit coupling.", "The remaining notes are on the crystal's structure and ground state.", "Where empty 5f levels set the gap, that in r²SCAN can be far narrower than a hybrid functional's, and we haven't tested it against measurement.", "With spin–orbit coupling a gap in r²SCAN is usually too narrow, so it needn't be nearer the real one than the gap without."], "structure": {"cell": {"a": 8.126, "b": 11.169, "c": 8.22}, "sites": [["K", "4a", 0, 0, 0], ["K", "4c", 0.25, 0.25, 0.25], ["U", "4b", 0, 0, 0.5], ["U", "4d", 0.25, 0.25, 0.75], ["O", "4e", 0, 0.25, 0.8292], ["O", "8h", 0, 0.0808, 0.3012], ["O", "16j", 0.2013, 0.1214, 0.5783]], "relaxed_in": "r²SCAN", "starting_structure": "a guess, made by putting other elements into another crystal's structure, and relaxing or resizing it with learned potentials"}, "values": {"mean_charges_e": {"K": 0.88, "U": 3.02, "O": -1.11}, "charges_of_unlike_sites_e": {"O1": -1.15, "O2": -1.06, "O3": -1.14}, "mean_basin_volumes_Å3": {"K": 20.2, "U": 14.5, "O": 16.6}}, "ground_state": {"method": "r²SCAN", "program": "our DFT code", "energy_above_hull_meV_per_atom": 0, "magnetic_order": "none"}, "run_times": {"this_property": ["Our DFT code, r²SCAN single point with Bader charges (22 atoms, 5×5×5 k-mesh): 33 s on 16 vCPUs (Intel Xeon)."]}}